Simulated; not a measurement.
{"series": "Paramagnetic pairs with a vacancy of N in cubic BN, at the charge -1", "what_changes": "its partner (a small v is a vacancy)", "about": "These values are gathered from the members' own records, and the series may have further members that aren't given here. A pair of members is compared in the methods that have both. The methods disagree on it if two put it in opposite orders, each by more than any stated margin, and it's otherwise too close to tell if one is within that margin. Signs are counted likewise. A percentage is null where the mean size is within the margin. Agreement between methods doesn't show that they're right.", "quantities": [{"quantity": "the principal hyperfine coupling of ¹¹B, for the shell and along the axis where it's largest in HSE06, in MHz", "methods_and_checks": ["These are calculated by DFT in VASP, in HSE06, a dielectric-dependent PBE0, r²SCAN and PBEsol, all at HSE06's static structure, with no spin–orbit coupling. Even in the hybrids, a small isotropic part can be off by tens of per cent or more for that reason, as each record's tests on radicals show. Each cell has one k-point. For the same spin density a coupling goes as 1/S. Against measured couplings, HSE06's median error in size was 7% for nuclei other than transition-metal guests' own, which passed our check, and 39% for those, which missed it: d³ and d⁵ ions were too small, and the d⁷ and d⁸ ions of Co, Ni and Cu too large."], "members": [{"member": "Be_B, S = 1/2", "HSE06": 366.0, "DD-PBE0": 363.0, "r²SCAN": 410.0, "PBEsol": 305.0}, {"member": "C_N, S = 1/2", "HSE06": 234.0, "DD-PBE0": 232.0, "r²SCAN": 271.0, "PBEsol": 197.0}, {"member": "Mg_B, S = 1/2", "HSE06": 327.0, "DD-PBE0": 325.0, "r²SCAN": 371.0, "PBEsol": 282.0}, {"member": "Si_B, S = 1/2", "HSE06": 245.0, "DD-PBE0": 243.0, "r²SCAN": 271.0, "PBEsol": 211.0}, {"member": "v_B, S = 1/2", "HSE06": -21.5, "DD-PBE0": -20.8, "r²SCAN": -22.5, "PBEsol": -13.6}], "agreement": {"margin": 1.0, "all methods": {"on_each_member's_sign": {"agree": 5, "disagree": 0}, "on_each_pair's_order": {"agree": 9, "disagree": 0, "too_close_to_tell": 1}}, "DD-PBE0 against HSE06": {"on_each_member's_sign": {"agree": 5, "disagree": 0}, "on_each_pair's_order": {"agree": 10, "disagree": 0}, "mean_difference": -1.66, "mean_absolute_difference_as_percent_of_the_mean_size": 0.8, "mean_absolute_difference_in_changes_between_members_as_percent_of_their_mean_size": 0.9}, "r²SCAN against HSE06": {"on_each_member's_sign": {"agree": 5, "disagree": 0}, "on_each_pair's_order": {"agree": 9, "disagree": 0, "too_close_to_tell": 1}, "mean_difference": 30.0, "mean_absolute_difference_as_percent_of_the_mean_size": 12.7, "mean_absolute_difference_in_changes_between_members_as_percent_of_their_mean_size": 12.4}, "PBEsol against HSE06": {"on_each_member's_sign": {"agree": 5, "disagree": 0}, "on_each_pair's_order": {"agree": 10, "disagree": 0}, "mean_difference": -33.8, "mean_absolute_difference_as_percent_of_the_mean_size": 15.5, "mean_absolute_difference_in_changes_between_members_as_percent_of_their_mean_size": 17.1}}}, {"quantity": "the principal hyperfine coupling of ¹⁴N, for the shell and along the axis where it's largest in HSE06, in MHz", "methods_and_checks": ["These are calculated by DFT in VASP, in HSE06, a dielectric-dependent PBE0, r²SCAN and PBEsol, all at HSE06's static structure, with no spin–orbit coupling. Even in the hybrids, a small isotropic part can be off by tens of per cent or more for that reason, as each record's tests on radicals show. Each cell has one k-point. For the same spin density a coupling goes as 1/S. Against measured couplings, HSE06's median error in size was 7% for nuclei other than transition-metal guests' own, which passed our check, and 39% for those, which missed it: d³ and d⁵ ions were too small, and the d⁷ and d⁸ ions of Co, Ni and Cu too large."], "members": [{"member": "Be_B, S = 1/2", "HSE06": 12.2, "DD-PBE0": 12.2, "r²SCAN": 13.5, "PBEsol": 13.2}, {"member": "C_N, S = 1/2", "HSE06": 11.7, "DD-PBE0": 11.7, "r²SCAN": 12.9, "PBEsol": 11.7}, {"member": "Mg_B, S = 1/2", "HSE06": 10.1, "DD-PBE0": 10.1, "r²SCAN": 11.2, "PBEsol": 10.1}, {"member": "Si_B, S = 1/2", "HSE06": 20.0, "DD-PBE0": 20.0, "r²SCAN": 20.7, "PBEsol": 20.3}, {"member": "v_B, S = 1/2", "HSE06": 124.0, "DD-PBE0": 121.0, "r²SCAN": 128.0, "PBEsol": 84.6}], "agreement": {"margin": 1.0, "all methods": {"on_each_member's_sign": {"agree": 5, "disagree": 0}, "on_each_pair's_order": {"agree": 9, "disagree": 0, "too_close_to_tell": 1}}, "DD-PBE0 against HSE06": {"on_each_member's_sign": {"agree": 5, "disagree": 0}, "on_each_pair's_order": {"agree": 9, "disagree": 0, "too_close_to_tell": 1}, "mean_difference": -0.6, "mean_absolute_difference_as_percent_of_the_mean_size": 1.7, "mean_absolute_difference_in_changes_between_members_as_percent_of_their_mean_size": 2.5}, "r²SCAN against HSE06": {"on_each_member's_sign": {"agree": 5, "disagree": 0}, "on_each_pair's_order": {"agree": 9, "disagree": 0, "too_close_to_tell": 1}, "mean_difference": 1.66, "mean_absolute_difference_as_percent_of_the_mean_size": 4.7, "mean_absolute_difference_in_changes_between_members_as_percent_of_their_mean_size": 2.9}, "PBEsol against HSE06": {"on_each_member's_sign": {"agree": 5, "disagree": 0}, "on_each_pair's_order": {"agree": 9, "disagree": 0, "too_close_to_tell": 1}, "mean_difference": -7.62, "mean_absolute_difference_as_percent_of_the_mean_size": 22.9, "mean_absolute_difference_in_changes_between_members_as_percent_of_their_mean_size": 34.3}}}]}